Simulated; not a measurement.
{"reaction": "NiCl2 + CH3OH → NiH(CH3O)Cl2", "what": "Oxidative addition in the gas: the metal inserts into the O–H bond of CH3OH.", "about": "One reaction of two uncharged molecules in the gas. The first is a precursor for atomic layer or chemical vapour deposition, a fragment of one or the product of its earlier exchanges, and the other a co-reactant, etchant, by-product or radical that it may meet. Such reactions run where doses overlap, and are only analogues of those on a surface. The reaction was listed by rule, so the same pair may react faster in another way, and its molecules may never have been made. Each is taken as a monomer, though some, such as BH3 and many of Al's, dimerise. Formulas show which atoms are joined, and no multiple bonds.", "method": {"program": "PySCF 2.15.1, in Gaussian basis sets with density fitting. Elements beyond Kr have scalar-relativistic core potentials, and lighter ones no relativity.", "search": "The learned potential OrbMol-v2 searched each molecule's shapes, conformers and spins. It sought the path from random guesses with the bonds half made, and by drawing the free molecules together, and followed each saddle down on both sides. Isomers of one complex are taken to interconvert freely.", "structures": "The lowest few forms of each molecule and the lowest path's saddles were relaxed in ωB97X-D3(BJ), in def2-TZVP with def2-SVP on C and H. So were that path's intermediates, and the reactants' complex and the deepest one where the potential binds them by over 34 kJ/mol, in one whole spin. That functional also gave the harmonic vibrations (by finite differences), the dipoles, the Mayer bond orders and the Hirshfeld charges, whose free atoms are spherical, spin-restricted Hartree–Fock ones.", "energies": "Single points on those structures in def2-TZVPD, with no counterpoise correction. ωB97M-V is the main method, and each molecule has the spin that is lowest in it. Open shells are unrestricted, and so is a singlet saddle, pair's complex or molecule with a partly filled d shell, where ωB97X-D3(BJ) finds that lower. Those states were tested for stability only in that functional, from which the others start. The d⁰ molecules of Cr, Ru and Os were tested too, unless a doubt says otherwise, but are taken as open shells only where all four functionals prefer that by 8 kJ/mol or more, since exact exchange favours it. Other singlet molecules are restricted and untested. r²SCAN has no exact exchange, and usually puts barriers too low. Spin–orbit coupling is left out, but for the levels of free O, OH and halogen atoms, which are from separate first-order PBE0 runs in our DFT code.", "CCSD(T)": "On restricted Hartree–Fock orbitals with a frozen core, in def2-TZVPP, plus MP2's change on going to def2-QZVPP. It isn't extrapolated to a complete basis. Transition metals' outer s and p shells, and the d shells of Ga to Br and In to I, are correlated in these valence bases with no counterpoise correction, which overbinds their saddles and complexes (by up to 26 kJ/mol, or 39%, in a few tests in MP2).", "thermal_terms": "Ideal gases at 1 bar, of rigid rotors with unscaled harmonic vibrations, each in one conformer. The entropy of modes under about 100 cm⁻¹ is damped by Grimme's formula. All the methods share these terms."}, "known_errors": ["Against measurements on small molecules, ωB97M-V missed three of our five marks. Its reaction enthalpies are off by 7 kJ/mol on average (8%) in 27 cases with no transition metal, which passed, and by 20 (24%) in 14 with one, which missed. Its 16 rates of abstraction are off threefold on average, which passed. Its 12 other rates are off twentyfold, and their changes between like cases by 106%, which missed. The worst are its only two of transition metals: Ti(NMe2)4 with NH3 is ten million times too slow, for no known reason, and Fe(CO)4 with H2, which changes spin, 20,000 times too fast. Its 20 activation energies are off by 7 kJ/mol (42%), which missed. In that order CCSD(T), which lacks that Ti case, is off by 6%, 16%, elevenfold, eightfold and 21%. Four more cases have no calculated rate. Nearly all the rates are of silanes and germanes, and none is of Mo, W, Ru, Rh or Ir, nor of an exchange between centres, a silylation, an addition to an oxo or a transfer of O.", "In 47 random cases with a rate, most of them small, a separate search from other random starts gave one over ten times higher in 1 (2%), by 300,000 times, and over ten times lower in 2.", "DFT refines only the potential's lowest saddle for a stage, unless that fails. "], "caution": "Some of these results are doubtful; see the notes after them.", "molecules": {"NiCl2": {"spin": "triplet", "charges_e": ["Ni +0.41"], "dipole_D": 0.01, "symmetry_number": 2}, "CH3OH": {"spin": "singlet", "reacting_bonds": ["O–H 0.96 Å, order 0.98"], "charges_e": ["O -0.26"], "dipole_D": 1.78, "symmetry_number": 1}, "NiH(CH3O)Cl2": {"spin": "triplet", "reacting_bonds": ["Ni–O 2.04 Å, order 0.33", "Ni–H 1.41 Å, order 0.81"], "charges_e": ["Ni +0.23"], "dipole_D": 3.45, "symmetry_number": 1}}, "the_parted_bond_in_the_product": "O–H 3.45 Å, order 0.03", "reaction_enthalpy_at_298_K_kJ_mol": {"ωB97M-V": 224.6, "PW6B95-D3(BJ)": 218.7, "PBE0-D3(BJ)": 212.0, "r²SCAN-D4": 159.3, "CCSD(T)": 205.5, "range": "65.3 kJ/mol, 32% of their mean size", "signs": "agree"}, "of_which_zero_point_kJ_mol": -12.5, "reaction_entropy_at_298_K_J_mol_K": -122.0, "ωB97M-V_reaction_free_energy_at_1_bar_kJ_mol": {"100 °C": 270.6, "200 °C": 283.3, "300 °C": 295.7, "400 °C": 307.9}, "paths": [{"whole_spin": "triplet", "tries": 240, "path": "None was found, which doesn't show that the reaction is slow.", "lowest_complexes_found": [{"what": "the reactants' complex", "enthalpy_over_the_free_reactants_at_298_K_kJ_mol": {"ωB97M-V": -94.8, "PW6B95-D3(BJ)": -87.5, "PBE0-D3(BJ)": -90.3, "r²SCAN-D4": -89.9, "range": "7.3 kJ/mol, 8% of their mean size", "signs": "agree"}, "entropy_at_298_K_J_mol_K": -125.2, "parting": ["O–H 0.97 Å, order 0.94"], "forming": ["Ni–O 2.02 Å, order 0.36", "Ni–H 2.47 Å, order 0.00"], "charge_on_the_first_reactants_atoms_e": -0.23, "spin_on_them": 1.94}]}], "doubts": ["Some of these results are doubtful; see the notes after them."], "notes_on_the_results": {"caution": ["No singlet minimum was found for NiH(CH3O)Cl2. In ωB97X-D3(BJ) every such start rearranged, the best to a form at least 279 kJ/mol lower, in which a new O–H bond has formed and a ligand has left the Ni. So the values below are for a high-lying triplet, and not for what the pair would really form."], "doubts": ["In ωB97X-D3(BJ) NiH(CH3O)Cl2 has a singlet form at least 279 kJ/mol lower, in which a new O–H bond has formed and a ligand has left the Ni, so it may not last."]}, "run_times": ["search over shapes, conformers and spins, with the learned potential OrbMol-v2, 3 runs (3 to 9 atoms): 12 to 66 s each on 4 vCPUs (AMD EPYC, Intel Xeon).", "ωB97X-D3(BJ) relaxations and vibrations, and single points in four functionals, in PySCF, 2 runs (3 to 9 atoms): 596 to 1,361 s each on 16 vCPUs (AMD EPYC).", "ωB97X-D3(BJ) relaxations and vibrations, and single points in four functionals, in PySCF (6 atoms): 31 s on 4 vCPUs (AMD EPYC).", "search for a reaction's path, with the learned potential OrbMol-v2, 2 runs (9 atoms): 245 to 310 s each on 16 vCPUs (AMD EPYC).", "ωB97X-D3(BJ) relaxation of a complex, its vibrations, and single points in four functionals, in PySCF (9 atoms): 1,016 s on 8 vCPUs (Intel Xeon).", "CCSD(T) in a triple-zeta basis, and MP2 in that and a quadruple-zeta one, in PySCF (3 atoms): 410 s on 8 vCPUs (AMD EPYC).", "CCSD(T) in a triple-zeta basis, and MP2 in that and a quadruple-zeta one, in PySCF (6 atoms): 21 s on 4 vCPUs (AMD EPYC).", "CCSD(T) in a triple-zeta basis, and MP2 in that and a quadruple-zeta one, in PySCF (9 atoms): 3,917 s on 16 vCPUs (AMD EPYC)."]}